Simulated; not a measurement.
{"formula": "KBe4SbO7", "space_group": "P6_3mc", "property": "orbital make-up of the electronic states", "method": {"name": "r²SCAN, with Löwdin's projections of the states", "program": "our DFT code", "known_error": "In our tests on 61 crystals, our DFT code and VASP agreed within 0.05 eV on a centre and 1 point on a share nine times in ten, but another choice of orbitals often changes a share by 10 to 60% of itself, and typically moves a centre by 0.1 eV, or by 0.3 for an early metal's d and 0.7 for a metal's p."}, "notes": ["Our DFT code projects the states on free atoms' orbitals, made orthogonal by Löwdin's method, and our own script averages over energy, so counts and shares are approximate.", "A shell's centre is the mean energy of the middle 80% of its filled states, over all its element's atoms, and its marks are the means around their 10% and 90% points. Its count includes its share of the bonds, so a formally empty shell has one too.", "What a shell has below the lowest energy that is counted, as in the 2s bands of N, O and F, is left out, so its count can be short.", "Energies are from the valence-band top, and states are counted down to −12 eV, or −17 for K 3p and Sb 5s. A shell may have gaps between its marks, so its centre is a mean and needn't be a level. Weight in a distant band can pull a mark far out, and the centre too.", "The shares of the highest filled and the lowest empty state are means over any states that are degenerate with them. Those within 0.3 eV can differ, since a flatter band nearby can outweigh that state.", "The rest of the states lies in shells that aren't named, such as most elements' outer s, or in no orbital, as between the atoms. Most metals' empty p shells aren't projected on, so their neighbours' counts and shares take in part of that weight.", "These states are calculated without spin–orbit coupling, which would split Sb 5p.", "The remaining notes are on the crystal's structure and ground state.", "The gap in r²SCAN is typically 20 to 30% too narrow, by our tests."], "values": {"filled_shells": {"K 3p": {"electrons_per_atom": 5.9, "centre_eV": -10.56, "lower_mark_eV": -10.7, "upper_mark_eV": -10.0}, "Sb 5s": {"electrons_per_atom": 0.7, "centre_eV": -8.12, "lower_mark_eV": -8.6, "upper_mark_eV": -6.8}, "Sb 5p": {"electrons_per_atom": 1.2, "centre_eV": -4.7, "lower_mark_eV": -5.8, "upper_mark_eV": -2.8}, "O 2p": {"electrons_per_atom": 5.1, "centre_eV": -2.54, "lower_mark_eV": -5.4, "upper_mark_eV": -0.6}}, "shares_within_0.3_eV_of_the_valence_band_top_percent": {"O 2p": 98, "the rest": 2}, "shares_within_0.3_eV_of_the_conduction_band_bottom_percent": {"Sb 5s": 41, "O 2p": 28, "the rest": 31}, "shares_of_the_highest_filled_state_percent": {"O 2p": 99, "the rest": 1}, "shares_of_the_lowest_empty_state_percent": {"Sb 5s": 36, "O 2p": 25, "the rest": 39}}, "structure": {"cell": {"a": 5.479, "c": 8.936}, "sites": [["K", "2b", "1/3", "2/3", 0], ["Be", "2a", 0, 0, 0.0639], ["Be", "6c", 0.1659, 0.8341, 0.3119], ["Sb", "2b", "1/3", "2/3", 0.6248], ["O", "2a", 0, 0, 0.25], ["O", "6c", 0.1616, 0.8384, 0.4967], ["O", "6c", 0.4956, 0.5044, 0.2535]], "relaxed_in": "r²SCAN", "starting_structure": "a guess, made by putting other elements into another crystal's structure, and relaxing or resizing it with learned potentials"}, "ground_state": {"method": "r²SCAN", "program": "our DFT code", "energy_above_hull_meV_per_atom": 0, "magnetic_order": "none"}, "notes_on_the_results": {"notes": ["The highest energy at which K 3p holds most of the states is −10.39 eV, and the next band begins 1.60 eV above that."]}, "run_times": {"this_property": ["Our DFT code, r²SCAN single point with density of states (26 atoms, 108 k-points, 1,008-point k-mesh for the density of states): 44 s on 16 vCPUs (Intel Xeon)."]}}